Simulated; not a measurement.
{"formula": "AuCm3O6", "space_group": "P-1", "property": "magnetic ordering temperature, exchange couplings and magnons", "method": {"name": "r²SCAN fit to collinear orders' energies, with a classical Monte Carlo", "program": "The DFT code and UppASD 6.0.2", "known_error": "Our tests had too few crystals with such spins to give its error."}, "notes": ["These values belong to the calculated collinear order, which may well not be the real one, and another order would have others.", "The couplings are from the energies of collinear orders, with the relaxed crystal held. 27 runs were made, in cells of up to 20 atoms. The k-meshes have 32 to 72 points.", "The Curie–Weiss temperature is much rougher than an ordering temperature, and can have the wrong sign where couplings compete.", "With the same couplings, quantum spins S would have mean-field and Curie–Weiss temperatures (S + 1)/S times as large as these classical ones.", "An element's sites are numbered as they come in the structure.", "The remaining notes are on the crystal's structure and ground state.", "Nearly all the compounds of Cm from which the hull is built are copies of like elements' compounds, so a missing competing phase is likelier than usual.", "The gap in r²SCAN is typically 20 to 30% too narrow, by our tests.", "With spin–orbit coupling a gap in r²SCAN is usually too narrow, so it needn't be nearer the real one than the gap without.", "r²SCAN can choose the wrong magnetic order, or give one to a crystal that really has none."], "structure": {"cell": {"a": 3.771, "b": 5.657, "c": 7.106, "alpha": 90.96, "beta": 102.9, "gamma": 90.96}, "sites": [["Au", "1a", 0, 0, 0], ["Cm", "1b", 0, 0, 0.5], ["Cm", "2i", 0.3918, 0.4733, 0.233], ["O", "2i", 0.1263, 0.7894, 0.7962], ["O", "2i", 0.1491, 0.2954, 0.8774], ["O", "2i", 0.4854, 0.7435, 0.4814]], "relaxed_in": "r²SCAN", "starting_structure": "a guess, made by putting other elements into another crystal's structure, with its cell estimated from like compounds, by learned potentials and a fit to DFT's volumes"}, "values": {"neel_temperature_K": null}, "ground_state": {"method": "r²SCAN", "program": "dft", "energy_above_hull_meV_per_atom": 0, "magnetic_order": "antiferromagnetic"}, "notes_on_the_results": {"notes": ["Because of the f moments of Cm, none of the figures below is given as a value.", "They are fitted to E = −Σ J e·e over pairs of unit vectors, so a positive J favours parallel spins. There are 16 couplings, out to 6.5 Å, which take in those of longer bonds. Of the couplings, 3 are too small to tell from none, and taken as none. The fit has no separate term for 3 bonds within that reach, the shortest at 5.31 Å, so their couplings are either missing or taken in by others. The fit misses the energies by 0.20 meV per spin, where those energies span 22 meV per spin. The spins are Cm1 7.0 and Cm2 7.0 μB, by the orders' net moments. Spin–orbit coupling is left out, and the functional describes the f moments of Cm badly, so what follows may be far from the truth.", "The chief couplings in meV, each with the first atom's number of such neighbours and how their spins lie: Cm2–Cm2 −3.26 (1 at 3.60 Å, parallel), −5.59 (1 at 3.71 Å, opposed), −2.34 (2 at 3.77 Å, opposed), −3.49 (1 at 3.93 Å, opposed), −0.37 (2 at 5.66 Å, parallel), −0.93 (1 at 6.41 Å, parallel), −0.77 (1 at 6.55 Å, opposed); Cm1–Cm1 −5.12 (2 at 3.77 Å, opposed); Cm1–Cm2 −3.75 (2 at 3.77 Å, opposed), −3.35 (2 at 3.80 Å, parallel), −2.49 (2 at 3.92 Å, parallel), −2.52 (2 at 3.98 Å, opposed), −0.17 (2 at 5.95 Å, parallel).", "All of one atom's couplings add up to: Cm1 +10.8, Cm2 +9.85 meV. In such a sum each counts as positive where it favours this order. In the model, parallel spins lie 21 meV per spin above this order, with the structure held.", "Cooled in UppASD, the model ends in a spiral or canted state, 0.80 meV per spin below this order. That gain is 13.7% of the cooled state's energy. In that state the Cm2–Cm2 pairs at 3.60 Å that are parallel in this order have a mean cosine of −0.14, and the Cm1–Cm2 pairs at 3.80 Å that are parallel in this order have a mean cosine of +0.21.", "In a classical Monte Carlo (UppASD) the cooled state orders at 14 K, against 47 K in mean field. That state isn't the collinear order that was calculated. The Curie–Weiss temperature is −127 K for these classical spins."]}, "run_times": {"this_property": ["r²SCAN single point, 25 runs (20 atoms, spin-polarised): from 11 s (36 k-points) to 54 s (40 k-points) on 16 vCPUs, summing to 13 min.", "r²SCAN single point, 2 runs (10 atoms, 72 k-points, spin-polarised): 79 s each on 4 vCPUs (Intel Xeon).", "UppASD, classical Heisenberg Monte Carlo temperature scan with the model's ground state (6 spins and 40 couplings per cell, supercells of some thousands of spins): 59 s on 16 vCPUs (Intel Xeon).", "Together these used 3.9 vCPU-hours."]}}